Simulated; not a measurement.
{"property": "structure and energy of a dislocation's core", "host": "InP", "host_structure": "zinc-blende", "dislocation": "perfect screw dislocation", "burgers_vector": "1/2⟨110⟩, 4.18 Å long", "line": "⟨110⟩", "form": "shuffle set, in the middle of a six-membered ring (rings as seen along the line)", "series": "The perfect screw dislocation by host and by form, and the dislocations of InP.", "cell": "A periodic cell of 288 atoms, 8.4 Å long along the line, has two straight dislocations of opposite sign. Each lies 20 Å from the nearest other, and the cell was strained to cancel its mean stress, except along the line. They were begun undissociated, and the cell is too small for widely split partials.", "method": "Plane-wave PAW DFT, at 0 K, with no vibrations or spin–orbit coupling. Every run has a cutoff of 330 eV (the middle of its fade, and below the program's default for many elements) and Gaussian smearing of 0.01 eV. r²SCAN relaxed the structures, at its own lattice. The values in HSE06 and a dielectric-dependent r²SCAN hybrid (10.3% exact exchange, which is 1/ε∞ in r²SCAN) are single points on those. Each supercell's energy follows the DFT code's search for lower electronic states, magnetic ones included. Forces are under 0.005 eV/Å on a 1×1×2 k-mesh that is shifted by a quarter step. The final energies and bands are on Γ-centred meshes, of 1×1×6 in r²SCAN, and 1×1×4 in HSE06 and the dielectric-dependent r²SCAN hybrid.", "search": "Classical potentials, fitted to other crystals of this sort or to this one, relaxed 7580 starts from elasticity, some after heating. DFT relaxed 2 of their low or well-known forms. It also relaxed 3 from further searches in this crystal or its relatives, by DFT or with a potential's help. The learned potential PET-MAD then relaxed 320 random leaps from the lowest, and DFT relaxed 1 of its other forms. Only neutral, stoichiometric cells of this period were tried.", "definition": "Energies are for each Å of one dislocation, as the mean of the two. The excess is over the same atoms in the perfect crystal, and depends on this cell. The core's energy is that less the array's anisotropic elastic energy, such that a lone dipole of width d along x has 2 E_core + 2 K ln(d/b). So it depends on the choice of b as the core's radius. The excess volume is the cell's over the crystal's for the same atoms, at the crystal's length along the line. Forms are compared by the core's energy, with r²SCAN's elastic energies in every method.", "known_errors": "This kind of calculation missed its check against measurements. Only 4 of 11 HSE06 level depths were within a factor of 1.5 (median error 61%), and those of partials in CdTe, ZnSe and GaN, which charge each other in these cells, were 680–850% too deep. r²SCAN matched 9 of 11 imaged forms, no better than guessing, missing AlN's edge and GaN's mixed core. Two spacings in CdTe were 1% and 11% too wide. Energies and bond lengths are unchecked. For the lowest forms of 12 partials and Lomer dislocations, a cell with 1.8 times the atoms changed the core's energy by 0.005 eV/Å (2%) on average, and the array's HSE06 gap by 0.05 eV (5%). Split and metallic cores can change several times as much. In 19 random cases, twice as many leaps from another seed found a lower form twice, by up to 0.015 eV/Å (4%), and once missed the first search's, by 0.07 eV/Å (12%). In 58 tests of r²SCAN, PBEsol and RPBE on small cells, these settings gave forces within 0.5% of those at 600 eV with the default cores.", "doubts": ["Some of these results are doubtful; see the notes after them."], "excess_energy_eV_per_ang": {"r²SCAN": 0.677, "HSE06": 0.706, "dielectric-dependent r²SCAN hybrid": 0.71}, "in_r²SCAN": {"core_energy_eV_per_ang": 0.371, "elastic_energy_eV_per_ang": 0.306, "prefactor_K_eV_per_ang": 0.277, "excess_volume_ang3_per_ang": 0.3, "crystal": {"lattice_ang": {"a": 5.907}, "stiffness_GPa": {"C11": 98, "C12": 53, "C44": 46}}}, "forms": {"energy_over_r²SCAN's_lowest_form_eV_per_ang": {"a bonding from a further search, split or spread over 9 Å": {"r²SCAN": 0.0, "HSE06": 0.0, "dielectric-dependent r²SCAN hybrid": 0.0}}}, "Kohn_Sham_levels": {"about": "In eV above the perfect crystal's valence edge, as the potential at the atoms farthest from the cores places it, and at the mesh's k-points. They include the shifts from the array's strain. Where has_gap is false, bands overlap or are partly filled. bands has up to four filled and four empty ones that reach into the gap (in a magnetic cell each is one spin's), each as its lowest and highest level, its filling, and at its end nearest mid-gap its shares within 2.3 bonds of each core (where an even spread gives 0.11).", "r²SCAN": {"crystal's_gap": 1.03, "highest_filled_level": 0.16, "lowest_empty_level": 0.83, "has_gap": true}, "HSE06": {"crystal's_gap": 1.36, "highest_filled_level": 0.16, "lowest_empty_level": 1.15, "has_gap": true, "bands": [[-0.3, 0.07, 1.0, 0.11, 0.11], [-0.2, 0.1, 1.0, 0.15, 0.15], [-0.2, 0.16, 1.0, 0.12, 0.12], [1.15, 2.25, 0.0, 0.17, 0.17]]}, "dielectric-dependent r²SCAN hybrid": {"crystal's_gap": 1.5, "highest_filled_level": 0.16, "lowest_empty_level": 1.28, "has_gap": true}}, "structure_in_r²SCAN": {"about": "z is along the line, and y normal to {111}. The atoms nearest to a core are given as element, x, y and z in Å from its middle, and Löwdin charge in e (less the cell's mean). Atoms count as bonded within 1.2 times the crystal's bond, and like ones that share no unlike neighbour within 1.22 times their covalent radii's sum and 1.4 bonds (1.5 if both lack a neighbour).", "cell_ang": [[22.05, -20.42, 2.09], [21.47, 20.42, -2.09], [0.0, 0.0, 8.35]], "one of the two cores": {"period_ang": 4.18, "in_8.35_ang_of_line": {"rings_of_3_4_5_or_7_atoms": {}, "atoms_without_their_four_usual_neighbours": {}}, "shortest_and_longest_bonds_ang": {"In–P": [2.5, 2.76]}, "least_and_greatest_bond_angle_deg": [90, 133], "least_and_greatest_Voronoi_volume_percent_over_the_crystal's": [-3.0, 1.0], "atoms": ["In 1.40 -0.92 1.67 0.35", "In 1.40 -0.92 5.84 0.35", "P -0.88 -1.69 4.76 -0.32", "P -0.88 -1.68 0.58 -0.32", "P 1.30 1.49 2.78 -0.33", "P 1.30 1.49 6.95 -0.33", "In -2.23 -0.82 6.69 0.32", "In -2.23 -0.82 2.51 0.32", "In 0.03 2.46 5.02 0.32", "In 0.03 2.46 0.85 0.32", "P -2.33 1.66 5.83 -0.35", "P -2.33 1.66 1.66 -0.35", "P 2.67 -1.81 3.75 -0.30", "P 2.67 -1.81 7.93 -0.30", "In -0.91 -4.24 0.86 0.30", "In -0.91 -4.24 5.03 0.30", "In -3.58 2.55 3.74 0.30", "In -3.58 2.55 7.92 0.30", "In 3.68 2.41 2.53 0.30", "In 3.68 2.41 6.70 0.30"]}}, "notes_on_the_results": {"doubts": ["The lowest form here is split into two 30° partials, side by side. "]}, "run_times": ["r²SCAN relaxations of a clean dipole's atoms and cell, in the DFT code, 2 runs (288 atoms): 37 to 38 s each on one H200.", "r²SCAN single point of a clean dipole, with a search for lower electronic states, in the DFT code (288 atoms): 30 s on one H200.", "HSE06 single point of a clean dipole, with a search for lower electronic states, in the DFT code (288 atoms): 47 s on one H200.", "dielectric-dependent r²SCAN hybrid single point of a clean dipole, with a search for lower electronic states, in the DFT code (288 atoms): 64 s on one H200.", "a search for other forms of the cores, with the learned potential PET-MAD, 2 runs (288 atoms): 377 to 503 s each on 16 vCPUs (AMD EPYC).", "r²SCAN single point of the perfect supercell, with a search for lower electronic states, in the DFT code (288 atoms): 24 s on one H200.", "HSE06 single point of the perfect supercell, with a search for lower electronic states, in the DFT code (288 atoms): 36 s on one H200.", "dielectric-dependent r²SCAN hybrid single point of the perfect supercell, with a search for lower electronic states, in the DFT code (288 atoms): 47 s on one H200.", "r²SCAN relaxations of a clean dipole's atoms and cell, in the DFT code, 2 runs (288 atoms): 690 to 996 s each on 60 vCPUs (AMD EPYC)."]}